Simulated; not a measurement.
{"reaction": "PtCl2(CO)2 + SiHCl3 → Pt(SiCl3)Cl(CO)2 + HCl", "what": "Silylation in the gas: the SiCl3 of SiHCl3 takes the place of Cl on Pt, and that leaves with its H.", "about": "One reaction of two uncharged molecules in the gas. The first is a precursor for atomic layer or chemical vapour deposition, a fragment of one or the product of its earlier exchanges, and the other a co-reactant, etchant, by-product or radical that it may meet. Such reactions run where doses overlap, and are only analogues of those on a surface. The reaction was listed by rule, so the same pair may react faster in another way, and its molecules may never have been made. Each is taken as a monomer, though some, such as BH3 and many of Al's, dimerise. Formulas show which atoms are joined, and no multiple bonds.", "method": {"program": "PySCF 2.15.1, in Gaussian basis sets with density fitting. Elements beyond Kr have scalar-relativistic core potentials, and lighter ones no relativity.", "search": "The learned potential OrbMol-v2 searched each molecule's shapes, conformers and spins. It sought the path from random guesses with the bonds half made, and by drawing the free molecules together, and followed each saddle down on both sides. Isomers of one complex are taken to interconvert freely.", "structures": "The lowest few forms of each molecule and the lowest path's saddles were relaxed in ωB97X-D3(BJ), in def2-TZVP with def2-SVP on C and H. So were that path's intermediates, and the reactants' complex and the deepest one where the potential binds them by over 34 kJ/mol, in one whole spin. That functional also gave the harmonic vibrations (by finite differences), the dipoles, the Mayer bond orders and the Hirshfeld charges, whose free atoms are spherical, spin-restricted Hartree–Fock ones.", "energies": "Single points on those structures in def2-TZVPD, with no counterpoise correction. ωB97M-V is the main method, and each molecule has the spin that is lowest in it. Open shells are unrestricted, and so is a singlet saddle, pair's complex or molecule with a partly filled d shell, where ωB97X-D3(BJ) finds that lower. Those states were tested for stability only in that functional, from which the others start. The d⁰ molecules of Cr, Ru and Os were tested too, unless a doubt says otherwise, but are taken as open shells only where all four functionals prefer that by 8 kJ/mol or more, since exact exchange favours it. Other singlet molecules are restricted and untested. r²SCAN has no exact exchange, and usually puts barriers too low. Spin–orbit coupling is left out, but for the levels of free O, OH and halogen atoms, which are from separate first-order PBE0 runs in our DFT code.", "CCSD(T)": "On restricted Hartree–Fock orbitals with a frozen core, in def2-TZVPP, plus MP2's change on going to def2-QZVPP. It isn't extrapolated to a complete basis. Transition metals' outer s and p shells, and the d shells of Ga to Br and In to I, are correlated in these valence bases with no counterpoise correction, which overbinds their saddles and complexes (by up to 26 kJ/mol, or 39%, in a few tests in MP2).", "thermal_terms": "Ideal gases at 1 bar, of rigid rotors with unscaled harmonic vibrations, each in one conformer. The entropy of modes under about 100 cm⁻¹ is damped by Grimme's formula. All the methods share these terms.", "rates": "Transition-state theory from the free reactants over each saddle, with Eckart's tunnelling. That is in series with their meeting, as hard spheres 5 Å across, and with the products' parting, by detailed balance with such a meeting (or for a single product, with its falling apart at kT/h). They're forward rates, in the limit of high pressure, with any complex in a steady state. An error of 10 kJ/mol changes one eightfold at 300 °C. The shared entropies' error can be tenfold too, and isn't in the spread."}, "known_errors": ["Against measurements on small molecules, ωB97M-V missed three of our five marks. Its reaction enthalpies are off by 7 kJ/mol on average (8%) in 27 cases with no transition metal, which passed, and by 20 (24%) in 14 with one, which missed. Its 16 rates of abstraction are off threefold on average, which passed. Its 12 other rates are off twentyfold, and their changes between like cases by 106%, which missed. The worst are its only two of transition metals: Ti(NMe2)4 with NH3 is ten million times too slow, for no known reason, and Fe(CO)4 with H2, which changes spin, 20,000 times too fast. Its 20 activation energies are off by 7 kJ/mol (42%), which missed. In that order CCSD(T), which lacks that Ti case, is off by 6%, 16%, elevenfold, eightfold and 21%. Four more cases have no calculated rate. Nearly all the rates are of silanes and germanes, and none is of Mo, W, Ru, Rh or Ir, nor of an exchange between centres, a silylation, an addition to an oxo or a transfer of O.", "In 47 random cases with a rate, most of them small, a separate search from other random starts gave one over ten times higher in 1 (2%), by 300,000 times, and over ten times lower in 2.", "DFT refines only the potential's lowest saddle for a stage, unless that fails. "], "molecules": {"PtCl2(CO)2": {"spin": "singlet", "reacting_bonds": ["Pt–Cl 2.28 Å, order 0.81"], "charges_e": ["Pt +0.33"], "dipole_D": 5.68, "symmetry_number": 2}, "SiHCl3": {"spin": "singlet", "reacting_bonds": ["H–Si 1.47 Å, order 0.94"], "dipole_D": 0.83, "symmetry_number": 3}, "Pt(SiCl3)Cl(CO)2": {"spin": "singlet", "reacting_bonds": ["Pt–Si 2.31 Å, order 0.91"], "charges_e": ["Pt +0.21"], "dipole_D": 1.18, "symmetry_number": 2}, "HCl": {"spin": "singlet", "reacting_bonds": ["H–Cl 1.28 Å, order 0.99"], "dipole_D": 1.26, "symmetry_number": 1}}, "reaction_enthalpy_at_298_K_kJ_mol": {"ωB97M-V": -39.3, "PW6B95-D3(BJ)": -31.9, "PBE0-D3(BJ)": -34.1, "r²SCAN-D4": -20.1, "CCSD(T)": -35.0, "range": "19.2 kJ/mol, 60% of their mean size", "signs": "agree"}, "of_which_zero_point_kJ_mol": -6.9, "reaction_entropy_at_298_K_J_mol_K": -21.7, "ωB97M-V_reaction_free_energy_at_1_bar_kJ_mol": {"100 °C": -30.3, "200 °C": -27.0, "300 °C": -23.7, "400 °C": -20.3}, "paths": [{"whole_spin": "singlet", "tries": 192, "path": "The lowest found. A lower one may exist.", "stages": [{"saddle_between": "the reactants' complex and an intermediate that of the reacting bonds has only the old Pt–Cl and the new Pt–Si, by descents in DFT", "imaginary_mode_cm-1": "173i", "enthalpy_over_the_free_reactants_at_298_K_kJ_mol": {"ωB97M-V": 121.6, "PW6B95-D3(BJ)": 124.6, "PBE0-D3(BJ)": 114.8, "r²SCAN-D4": 116.8, "CCSD(T)": 122.9, "range": "9.8 kJ/mol, 8% of their mean size", "signs": "agree"}, "of_which_zero_point_kJ_mol": -0.9, "entropy_at_298_K_J_mol_K": -173.4, "parting": ["Pt–Cl 2.42 Å, order 0.67", "H–Si 1.63 Å, order 0.68"], "forming": ["Pt–Si 2.57 Å, order 0.34", "H–Cl 2.83 Å, order 0.00"], "other_bonds_between_the_two": ["Pt–H 1.76 Å, order 0.26"], "charge_on_the_first_reactants_atoms_e": 0.03, "structure_Å": "Pt 0.00 0.00 0.00; C -0.82 -1.75 0.00; O -1.33 -2.76 0.05; C 0.97 -0.18 -1.65; O 1.57 -0.27 -2.59; Cl 2.18 0.76 0.74; Cl -0.95 0.28 2.08; Cl -1.52 1.87 -2.80; Si -1.82 1.63 -0.80; H -0.29 1.72 -0.23; Cl -2.33 3.39 0.05; Cl -3.42 0.40 -0.57"}, {"saddle_between": "an intermediate that of the reacting bonds has only the old Pt–Cl and the new Pt–Si and the products' complex, by descents in DFT", "imaginary_mode_cm-1": "886i", "enthalpy_over_the_free_reactants_at_298_K_kJ_mol": {"ωB97M-V": 97.9, "PW6B95-D3(BJ)": 102.1, "PBE0-D3(BJ)": 88.3, "r²SCAN-D4": 85.8, "CCSD(T)": 95.9, "range": "16.3 kJ/mol, 17% of their mean size", "signs": "agree"}, "of_which_zero_point_kJ_mol": -7.3, "entropy_at_298_K_J_mol_K": -162.7, "parting": ["Pt–Cl 2.54 Å, order 0.40", "H–Si 3.53 Å, order 0.00"], "forming": ["Pt–Si 2.32 Å, order 0.86", "H–Cl 1.61 Å, order 0.45"], "other_bonds_between_the_two": ["Pt–H 1.70 Å, order 0.44"], "charge_on_the_first_reactants_atoms_e": 0.01, "structure_Å": "Pt 0.00 0.00 0.00; C 0.97 -0.67 -1.56; O 1.53 -0.96 -2.49; C -1.12 0.38 1.54; O -1.77 0.69 2.41; Cl -1.61 1.26 -1.51; Cl 1.79 1.52 0.68; Cl 1.06 -1.24 3.19; Si 0.95 -1.72 1.23; H -1.43 -0.21 -0.89; Cl 2.82 -2.15 0.56; Cl -0.16 -3.42 1.07"}], "lowest_complexes_found": [{"what": "an intermediate that of the reacting bonds has only the old Pt–Cl and the new Pt–Si", "enthalpy_over_the_free_reactants_at_298_K_kJ_mol": {"ωB97M-V": 27.3, "PW6B95-D3(BJ)": 41.5, "PBE0-D3(BJ)": 32.4, "r²SCAN-D4": 35.7, "range": "14.2 kJ/mol, 41% of their mean size", "signs": "agree"}, "entropy_at_298_K_J_mol_K": -164.3, "parting": ["Pt–Cl 2.30 Å, order 0.77", "H–Si 2.64 Å, order 0.05"], "forming": ["Pt–Si 2.33 Å, order 0.78", "H–Cl 2.70 Å, order 0.03"], "other_bonds_between_the_two": ["Pt–H 1.55 Å, order 0.80", "Cl–Si 4.76 Å, order 0.17"], "charge_on_the_first_reactants_atoms_e": 0.09}]}], "rates": {"°C": [100, 200, 300, 400], "log10_rate_constant_cm3_per_molecule_and_s": {"ωB97M-V": [-32.6, -29.0, -26.6, -24.9], "PW6B95-D3(BJ)": [-33.0, -29.3, -26.9, -25.1], "PBE0-D3(BJ)": [-31.7, -28.2, -26.0, -24.4], "r²SCAN-D4": [-32.0, -28.4, -26.1, -24.5], "CCSD(T)": [-32.8, -29.1, -26.7, -25.0], "range": [1.3, 1.1, 0.9, 0.7]}, "ωB97M-V_log10_chance_per_collision": [-23.0, -19.4, -17.0, -15.4], "ωB97M-V_limited_at_300_°C_by": "a saddle", "ωB97M-V_tunnelling_factor_at_the_highest_saddle": [1.0, 1.0, 1.0, 1.0]}, "doubts": ["Some of these results are doubtful; see the notes after them."], "notes_on_the_results": {"doubts": ["DFT didn't confirm the potential's lowest saddle for a stage of the singlet path, so the one given is from its next, which was up to 39 kJ/mol higher."]}, "run_times": ["search over shapes, conformers and spins, with the learned potential OrbMol-v2, 4 runs (2 to 10 atoms): 10 to 36 s each on 4 vCPUs (AMD EPYC, Intel Xeon).", "ωB97X-D3(BJ) relaxations and vibrations, and single points in four functionals, in PySCF, 2 runs (7 to 10 atoms): 1,823 to 2,332 s each on 16 vCPUs (AMD EPYC).", "ωB97X-D3(BJ) relaxations and vibrations, and single points in four functionals, in PySCF (5 atoms): 83 s on 8 vCPUs (Intel Xeon).", "ωB97X-D3(BJ) relaxations and vibrations, and single points in four functionals, in PySCF (2 atoms): 8 s on 4 vCPUs (AMD EPYC).", "search for a reaction's path, with the learned potential OrbMol-v2, 2 runs (12 atoms): 432 to 582 s each on 16 vCPUs (AMD EPYC).", "ωB97X-D3(BJ) saddle search and vibrations, and single points in four functionals, in PySCF, 2 runs (12 atoms): 4,017 to 10,307 s each on 16 vCPUs (AMD EPYC).", "ωB97X-D3(BJ) relaxation of a complex, its vibrations, and single points in four functionals, in PySCF (12 atoms): 2,042 s on 16 vCPUs (AMD EPYC).", "CCSD(T) in a triple-zeta basis, and MP2 in that and a quadruple-zeta one, in PySCF, 3 runs (10 to 12 atoms): 4,093 to 9,646 s each on 32 vCPUs (AMD EPYC).", "CCSD(T) in a triple-zeta basis, and MP2 in that and a quadruple-zeta one, in PySCF (7 atoms): 822 s on 16 vCPUs (AMD EPYC).", "CCSD(T) in a triple-zeta basis, and MP2 in that and a quadruple-zeta one, in PySCF, 2 runs (2 to 5 atoms): 4 to 143 s each on 4 vCPUs (AMD EPYC)."]}